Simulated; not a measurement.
{"formula": "BiAlO3", "space_group": "Pcca", "property": "lattice thermal conductivity", "of": {"temperature_K": 300}, "method": {"name": "the phonons' Boltzmann equation with three-phonon, four-phonon and isotope scattering, and wave-like tunnelling between branches, on forces from r²SCAN", "program": "The DFT code, phono3py 4.13 and FourPhonon 1.3, with our own scripts for the force constants", "known_error": "In our test of r²SCAN near 300 K on 44 crystals that are bonded in three dimensions, it lay typically 13% above single crystals' measured values and 50% above polycrystals', and one in ten was off by a factor of 2."}, "notes": ["The crystal is taken as perfectly ordered, and any mixing of its elements on one kind of site, as in a solid solution, would usually lower the conductivity, and greatly if their masses differ widely.", "The conductivity is a mean over directions, for the perfect lattice as it is at 0 K, whether or not that survives to this temperature.", "The force constants were fitted to the forces in 70 randomly displaced supercells, with Born charges found by perturbation theory with r²SCAN.", "The strongest bonds set the cubic forces' share, which says little of a loosely held atom.", "The carriers' medians are weighted by the heat that each mode carries, and that of the free path needn't be the product of the other two. These medians follow whichever modes still carry the heat, so more scattering can raise them.", "The carriers' speed along a direction is only its part that way, and the figures that name no direction are of the mean.", "Branches are counted from the lowest at each wavevector.", "The phonons' mesh has 315 wavevectors, and a listed mode's share of the heat is that of all its equivalent wavevectors together. The modes nearest Γ also stand for the longer waves that the mesh misses, so their shares, and those of the lowest frequencies, depend on the mesh.", "Tunnelling between branches is in the conductivity, and is left out of the shares of the heat and of the medians.", "An element's sites are numbered in the order in which the structure lists them.", "Wavevectors q are in the reciprocal axes of the conventional cell.", "The vibrations are calculated without spin–orbit coupling, which can shift them with such heavy atoms.", "The remaining notes are on the crystal's structure and ground state.", "With spin–orbit coupling a gap in r²SCAN is usually too narrow, so it needn't be nearer the real one than the gap without."], "values": {"conductivity_W_per_m_K": 4.4, "conductivity_by_axis_W_per_m_K": {"a": 6.0, "b": 4.6, "c": 2.7}, "isotopically_pure_conductivity_W_per_m_K": 4.4, "conductivity_in_100_nm_grains_W_per_m_K": 3.3, "conductivity_by_axis_within_one_100_nm_grain_W_per_m_K": {"a": 4.6, "b": 3.4, "c": 1.9}, "frequency_below_which_heat_is_carried_in_100_nm_grains_cm-1": {"50%": 75, "90%": 363}, "percent_of_heat_by_the_lowest_three_branches_in_100_nm_grains": 37, "lattice_thermal_diffusivity_mm2_per_s": 1.9, "isochoric_heat_capacity_MJ_per_m3_K": 2.32, "heat_carriers": {"median_free_path_nm": 19, "median_speed_km_per_s": 2.3, "median_lifetime_ps": 9.7, "percent_of_heat_capacity_that_carries_half_the_heat": 1.5}, "heat_carriers_along_the_best_direction": {"median_speed_km_per_s": 2.0, "median_lifetime_ps": 8.6, "percent_of_heat_capacity_that_carries_half_the_heat": 1.2}, "heat_carriers_along_the_worst_direction": {"median_speed_km_per_s": 1.5, "median_lifetime_ps": 19, "percent_of_heat_capacity_that_carries_half_the_heat": 0.37}, "frequency_below_which_heat_is_carried_cm-1": {"50%": 51, "90%": 314}, "percent_of_heat_by_frequency_cm-1": {"0 to 50": 49, "50 to 100": 20, "100 to 150": 7, "150 to 200": 7, "200 to 250": 3, "250 to 300": 3, "300 to 350": 3, "350 to 400": 3, "400 to 450": 2, "over 450": 4}, "percent_of_heat_by_branch": {"1": 21, "2": 18, "3": 12, "4": 5, "5": 4, "6": 2, "7 to 60": 38}, "modes_that_carry_the_most_heat": [{"branch": 3, "at": "q = (0, 0, 1/5)", "equivalent_wavevectors": 2, "frequency_cm-1": 27, "speed_km_per_s": 4.0, "lifetime_ps": 68, "percent_of_heat": 4.0}, {"branch": 1, "at": "q = (1/7, 0, 0)", "equivalent_wavevectors": 2, "frequency_cm-1": 22, "speed_km_per_s": 2.6, "lifetime_ps": 96, "percent_of_heat": 3.6}, {"branch": 3, "at": "q = (0, 1/9, 0)", "equivalent_wavevectors": 2, "frequency_cm-1": 39, "speed_km_per_s": 5.1, "lifetime_ps": 28, "percent_of_heat": 3.2}, {"branch": 1, "at": "q = (1/7, 1/9, 1/5)", "equivalent_wavevectors": 8, "frequency_cm-1": 30, "speed_km_per_s": 2.3, "lifetime_ps": 39, "percent_of_heat": 3.0}, {"branch": 2, "at": "q = (1/7, 1/9, 0)", "equivalent_wavevectors": 4, "frequency_cm-1": 32, "speed_km_per_s": 2.4, "lifetime_ps": 47, "percent_of_heat": 2.4}, {"branch": 2, "at": "q = (0, 1/9, 1/5)", "equivalent_wavevectors": 4, "frequency_cm-1": 26, "speed_km_per_s": 2.5, "lifetime_ps": 49, "percent_of_heat": 2.2}, {"branch": 1, "at": "q = (1/7, 0, 1/5)", "equivalent_wavevectors": 4, "frequency_cm-1": 28, "speed_km_per_s": 2.3, "lifetime_ps": 48, "percent_of_heat": 2.1}, {"branch": 2, "at": "q = (1/7, 0, 0)", "equivalent_wavevectors": 2, "frequency_cm-1": 27, "speed_km_per_s": 2.7, "lifetime_ps": 49, "percent_of_heat": 2.0}], "heat_capacity_weighted_anharmonic_linewidth_percent_of_frequency": 2.1, "cubic_forces_at_classical_thermal_displacements_percent_of_harmonic": 14, "four_phonon_percent_of_heat_carrying_phonons_scattering": 11, "tunnelling_percent_of_conductivity": 11}, "structure": {"cell": {"a": 5.335, "b": 5.052, "c": 9.905}, "sites": [["Bi", "4d", 0.25, 0, 0.1094], ["Al", "4e", 0.25, 0.5, 0.3536], ["O", "4c", 0, 0.3842, 0.25], ["O", "8f", 0.1091, 0.2356, 0.9443]], "relaxed_in": "r²SCAN", "starting_structure": "a guess, made by putting other elements into another crystal's structure, and relaxing or resizing it with learned potentials"}, "ground_state": {"method": "r²SCAN", "program": "dft", "energy_above_hull_meV_per_atom": 46, "magnetic_order": "none"}, "notes_on_the_results": {"notes": ["The conductivity would be 12% higher without four-phonon scattering, and 1% lower in the relaxation-time approximation.", "Our own correction for the longest sound waves, which phono3py's mesh samples poorly, gives 12% of the conductivity.", "The grains' walls are taken to scatter every phonon. The conductivity in grains includes 0.47 W/(m K) of tunnelling, which was calculated again with the walls' scattering added to the modes' widths. The values by axis within one grain include tunnelling.", "Tunnelling isn't calculated again for the mean values without four-phonon scattering and with one isotope of each element, but is held at 0.47 W/(m K).", "By the fitted force constants, the lowest optical mode at Γ is 28 cm⁻¹, moving the atoms mostly along b, with 65% of its kinetic energy on Bi and 30% on O (21% on O2); and the lowest mode of the waves that double the cell, at q = (0, 0, 1/2), is 25 cm⁻¹, with 64% of its kinetic energy on Bi and 27% on O (17% on O2). Under 40 cm⁻¹ the fit can be off by tens of cm⁻¹, and can hide a weak instability. A mode can be low because its atoms are heavy, so these shares needn't show which atom is held most loosely.", "A separate calculation of its harmonic spectrum, by frozen waves, found no imaginary mode at its own wavevectors.", "The remaining notes are on the crystal's structure and ground state.", "Without spin–orbit coupling, a wide gap in r²SCAN of an oxide of Bi is typically within about 10% of the measured edge of absorption."]}, "run_times": {"this_property": ["Drawing of randomly displaced supercells: 2 s on 4 vCPUs (Intel Xeon).", "r²SCAN single point, 74 runs: from 8 s (80 atoms, 4 k-points) to 23 s (100 atoms, 2×2×2 k-mesh) on 16 vCPUs (AMD EPYC), summing to 16 min.", "r²SCAN DFPT permittivity and Born charges with their ground state (20 atoms, 72 k-points, further k-points of its own for the field's response): 17 s on 16 vCPUs (AMD EPYC).", "phono3py and FourPhonon, phonon Boltzmann transport with three-phonon scattering and randomly sampled four-phonon processes, after a fit of force constants to given forces (20 atoms, 315 three-phonon q-points): 9.2 min on 16 vCPUs (Intel Xeon).", "Together these used 6.9 vCPU-hours."]}}